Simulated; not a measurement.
{"formula": "NiB12H12", "space_group": "C2/c", "property": "effective masses", "method": {"name": "r²SCAN+rVV10 without spin–orbit coupling or phonons, as the bare bands' conductivity masses, averaged over each edge's carriers at 300 K", "program": "The DFT code and BoltzTraP2 26.3.1"}, "notes": ["A carrier's mass is the harmonic mean over directions.", "The distance to the next band is the least at one k-point, among the states within 0.1 eV of the edge.", "A density-of-states mass is that of one band with both spins which would hold as many carriers.", "The moments are held in their order, which a real crystal may have lost at 300 K. Another order, even of nearly the same energy, can halve or double a heavy mass.", "Values are capped at 50 mₑ. A heavier mass is only rough, and the interpolation's noise can make it far too light.", "Coordinates of k are in the reciprocal axes of the conventional cell.", "The remaining notes are on the crystal's structure and ground state.", "Without a U, the gap in r²SCAN+rVV10 of a compound with moments on an open d shell can be several times too narrow.", "r²SCAN+rVV10 can choose the wrong magnetic order, or give one to a crystal that really has none."], "caution": "Some of these results are doubtful; see the notes after them.", "values": {"electron_mass_mₑ": 6.1, "electron_masses_by_direction_mₑ": {"at 2° from a": 2.1, "at 2° from the normal to the ab plane": 37, "along b": "over 50"}, "electron_density_of_states_mass_mₑ": 8.4, "effective_density_of_conduction_states_at_300_K_per_cm3": 6.1e+20, "conduction_bottom_at": "zone-boundary point k = (0.5, 0.5, −0.5)", "distance_to_the_next_conduction_band_of_its_spin_eV": 0.0, "distance_to_the_conduction_bottom_of_the_other_spin_eV": 3.7, "hole_mass_mₑ": 4.4, "hole_masses_by_direction_mₑ": {"at 3° from a": 3.0, "along b": 4.5, "at 3° from the normal to the ab plane": 8.2}, "hole_density_of_states_mass_mₑ": 4.7, "effective_density_of_valence_states_at_300_K_per_cm3": 2.6e+20, "valence_top_at": "near k = (0.17, 0.08, −0.06)", "distance_to_the_next_valence_band_of_its_spin_eV": 0.0, "distance_to_the_valence_top_of_the_other_spin_eV": 0.26}, "structure": {"cell": {"a": 6.527, "b": 12.419, "c": 11.524, "beta": 98.49}, "sites": [["Ni", "4e", 0, 0.169, 0.25], ["B", "8f", 0.01, 0.3308, 0.6011], ["B", "8f", 0.0677, 0.4495, 0.8247], ["B", "8f", 0.0674, 0.2121, 0.8247], ["B", "8f", 0.1861, 0.2595, 0.7056], ["B", "8f", 0.1858, 0.4021, 0.7053], ["B", "8f", 0.2207, 0.3309, 0.8399], ["H", "8f", 0.0231, 0.3313, 0.4997], ["H", "8f", 0.1207, 0.4702, 0.3763], ["H", "8f", 0.1195, 0.1315, 0.8761], ["H", "8f", 0.1043, 0.1686, 0.103], ["H", "8f", 0.1611, 0.0525, 0.3232], ["H", "8f", 0.1609, 0.2859, 0.3228]], "relaxed_in": "r²SCAN+rVV10", "starting_structure": "a guess, made by putting other elements into another crystal's structure, and relaxing or resizing it with learned potentials"}, "ground_state": {"method": "r²SCAN+rVV10", "program": "dft", "energy_above_hull_meV_per_atom": 0, "magnetic_order": "ferromagnetic", "kind_of_order_is_decided_in_this_method": false}, "notes_on_the_results": {"notes": ["Electrons, whose edge lies at the zone-boundary point k = (0.5, 0.5, −0.5): 2.15 mₑ at 2° from a, 37.2 at 2° from the normal to the ab plane and 330 along b, with a harmonic mean of 6.06. Their density-of-states mass, that of one band with both spins which would hold as many carriers as all their valleys do, is 8.41 mₑ. At the edge's own wavevector, the next band of its spin lies 0.03 eV higher. Among the states within 0.1 eV of the edge, that vertical distance falls to zero. The other spin's edge lies about 3.70 eV higher.", "The gap of these bands, 1.76 eV, is well under HSE06's, 3.55, but HSE06 can overstate the gaps of such compounds, so either may be the nearer.", "The remaining notes are on the crystal's structure and ground state.", "The magnetic order is undecided, since the lowest states are too close to rank with confidence."], "on_the_method": {"known_error": "We have no test on magnets or on bands as narrow as its electrons' and holes', whose masses depend strongly on the functional, and whose real carriers often hop as small polarons."}}, "run_times": {"this_property": ["r²SCAN+rVV10 single point with band energies, 6 runs (50 atoms, 96 k-points, spin-polarised): from 15 s (bands at 2 k-points) to 86 s (bands at 320 k-points) on 16 vCPUs, summing to 4.6 min.", "BoltzTraP2, band interpolation and Boltzmann transport (50 atoms, 12 bands, 540 irreducible k-points): 7 s on 4 vCPUs (Intel Xeon).", "Together these used 74 vCPU-minutes."]}}